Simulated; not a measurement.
{"series": "Defects on a site of Sn in rutile SnO2, at the charge 0", "what_changes": "the guest", "about": "These values are gathered from the members' own records, and the series may have further members that aren't given here. A pair of members is compared in the methods that have both. The methods disagree on it if two put it in opposite orders, each by more than any stated margin, and it's otherwise too close to tell if one is within that margin. Signs are counted likewise. A percentage is null where the mean size is within the margin. Agreement between methods doesn't show that they're right.", "quantities": [{"quantity": "the relaxation volume, in Å³", "methods_and_checks": ["Plane-wave PAW DFT, from supercells' stresses, with each method on its own lattice. Against measurements, and as a share of their mean size, HSE06 missed the volumes of 12 dopants in Si, Ge, GaAs and diamond by 20% on average, the pressure shifts of 16 levels in Si, Ge, GaAs and InP by 19%, and the traceless dipoles of 6 defects in Si and diamond by 26%, with every clear sign right. Most of those levels' shifts are largely the band's own. No other host was checked, and so no oxide or nitride."], "members": [{"member": "Ag on a site of Sn", "HSE06": -1.1, "DD-r²SCAN": -1.2, "r²SCAN": -0.6}, {"member": "Al on a site of Sn", "HSE06": -6.8, "DD-r²SCAN": -6.4, "HSEsol": -6.8}, {"member": "Au on a site of Sn", "HSE06": -0.5, "DD-r²SCAN": -0.4, "r²SCAN": 0.0}, {"member": "Bi on a site of Sn", "HSE06": 9.0, "DD-r²SCAN": 8.7, "r²SCAN": 9.3}, {"member": "Ca on a site of Sn", "HSE06": 12.9, "DD-r²SCAN": 12.6, "HSEsol": 12.0}, {"member": "Cd on a site of Sn", "HSE06": 4.0, "DD-r²SCAN": 3.6, "r²SCAN": 4.1}, {"member": "Co on a site of Sn", "HSE06": -10.5, "DD-r²SCAN": -10.1, "r²SCAN": -10.3, "HSEsol": -10.7}, {"member": "Cr on a site of Sn", "HSE06": -8.4, "DD-r²SCAN": -8.0, "r²SCAN": -8.0}, {"member": "Cu on a site of Sn", "HSE06": -4.0, "DD-r²SCAN": -4.2, "r²SCAN": -4.6, "HSEsol": -4.4}, {"member": "Fe on a site of Sn", "HSE06": -5.1, "DD-r²SCAN": -5.0, "r²SCAN": -5.6}, {"member": "Ga on a site of Sn", "HSE06": -3.0, "DD-r²SCAN": -3.0, "HSEsol": -3.3}, {"member": "Hf on a site of Sn", "HSE06": 2.0, "DD-r²SCAN": 2.2, "r²SCAN": 1.7}, {"member": "Hg on a site of Sn", "HSE06": 4.5, "DD-r²SCAN": 4.2, "r²SCAN": 4.9}, {"member": "In on a site of Sn", "HSE06": 5.7, "DD-r²SCAN": 5.6, "HSEsol": 5.3}, {"member": "Ir on a site of Sn", "HSE06": -4.1, "DD-r²SCAN": -3.6, "r²SCAN": -3.6}, {"member": "Mg on a site of Sn", "HSE06": 2.5, "DD-r²SCAN": 2.4, "HSEsol": 2.0}, {"member": "Mn on a site of Sn", "HSE06": -8.8, "DD-r²SCAN": -8.5, "r²SCAN": -8.7}, {"member": "Mo on a site of Sn", "HSE06": -1.9, "DD-r²SCAN": -1.3, "r²SCAN": -1.5}, {"member": "Ni on a site of Sn", "HSE06": -10.6, "DD-r²SCAN": -10.5, "r²SCAN": -10.2}, {"member": "Os on a site of Sn", "HSE06": -3.6, "DD-r²SCAN": -3.2, "r²SCAN": -3.3}, {"member": "Pd on a site of Sn", "HSE06": -4.8, "DD-r²SCAN": -4.5, "r²SCAN": -4.2, "HSEsol": -4.9}, {"member": "Pt on a site of Sn", "HSE06": -3.9, "DD-r²SCAN": -3.5, "r²SCAN": -3.4}, {"member": "Re on a site of Sn", "HSE06": -2.0, "DD-r²SCAN": -1.6, "r²SCAN": -1.9}, {"member": "Rh on a site of Sn", "HSE06": -5.2, "DD-r²SCAN": -4.7, "r²SCAN": -4.5}, {"member": "Ru on a site of Sn", "HSE06": -4.6, "DD-r²SCAN": -4.1, "r²SCAN": -4.1}, {"member": "Sc on a site of Sn", "HSE06": 3.2, "DD-r²SCAN": 3.4, "HSEsol": 2.9}, {"member": "Si on a site of Sn", "HSE06": -14.0, "DD-r²SCAN": -13.6, "r²SCAN": -14.1, "HSEsol": -13.6}, {"member": "Tc on a site of Sn", "HSE06": -2.9, "DD-r²SCAN": -2.4, "r²SCAN": -2.6}, {"member": "Ti on a site of Sn", "HSE06": -5.1, "DD-r²SCAN": -4.8, "r²SCAN": -4.9, "HSEsol": -5.0}, {"member": "Y on a site of Sn", "HSE06": 10.8, "DD-r²SCAN": 10.9, "HSEsol": 10.3}, {"member": "Zr on a site of Sn", "HSE06": 2.5, "DD-r²SCAN": 2.9, "r²SCAN": 2.7}, {"member": "a vacancy of Sn", "note": "The search met a lower arrangement of the same atoms, as another defect or with the host rebuilt, so this one is only metastable. The search had doubts of its own about this state, such as a rearranged host or a poor fit to a point charge.", "HSE06": 5.1, "DD-r²SCAN": 4.2, "r²SCAN": 4.6}, {"member": "vanadium on a site of Sn", "HSE06": -7.4, "DD-r²SCAN": -6.9, "r²SCAN": -7.0}], "agreement": {"margin": 0.7, "all methods": {"on_each_member's_sign": {"agree": 31, "disagree": 0, "too_close_to_tell": 2}, "on_each_pair's_order": {"agree": 481, "disagree": 0, "too_close_to_tell": 47}}, "DD-r²SCAN against HSE06": {"on_each_member's_sign": {"agree": 32, "disagree": 0, "too_close_to_tell": 1}, "on_each_pair's_order": {"agree": 482, "disagree": 0, "too_close_to_tell": 46}, "mean_difference": 0.161, "mean_absolute_difference_as_percent_of_the_mean_size": 5.9, "mean_absolute_difference_in_changes_between_members_as_percent_of_their_mean_size": 5.2}, "r²SCAN against HSE06": {"on_each_member's_sign": {"agree": 24, "disagree": 0, "too_close_to_tell": 2}, "on_each_pair's_order": {"agree": 292, "disagree": 0, "too_close_to_tell": 33}, "mean_difference": 0.215, "mean_absolute_difference_as_percent_of_the_mean_size": 7.1, "mean_absolute_difference_in_changes_between_members_as_percent_of_their_mean_size": 6.2}, "HSEsol against HSE06": {"on_each_member's_sign": {"agree": 12, "disagree": 0}, "on_each_pair's_order": {"agree": 62, "disagree": 0, "too_close_to_tell": 4}, "mean_difference": -0.258, "mean_absolute_difference_as_percent_of_the_mean_size": 4.9, "mean_absolute_difference_in_changes_between_members_as_percent_of_their_mean_size": 4.0}}}]}